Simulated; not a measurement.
{"reaction": "RhCl(CO)2 + CH4 → RhH(CH3)Cl(CO)2", "what": "Oxidative addition in the gas: the metal inserts into the C–H bond of CH4.", "about": "One reaction of two uncharged molecules in the gas. The first is a precursor for atomic layer or chemical vapour deposition, a fragment of one or the product of its earlier exchanges, and the other a co-reactant, etchant, by-product or radical that it may meet. Such reactions run where doses overlap, and are only analogues of those on a surface. The reaction was listed by rule, so the same pair may react faster in another way, and its molecules may never have been made. Each is taken as a monomer, though some, such as BH3 and many of Al's, dimerise. Formulas show which atoms are joined, and no multiple bonds.", "method": {"program": "PySCF 2.15.1, in Gaussian basis sets with density fitting. Elements beyond Kr have scalar-relativistic core potentials, and lighter ones no relativity.", "search": "The learned potential OrbMol-v2 searched each molecule's shapes, conformers and spins. It sought the path from random guesses with the bonds half made, and by drawing the free molecules together, and followed each saddle down on both sides. Isomers of one complex are taken to interconvert freely.", "structures": "The lowest few forms of each molecule and the lowest path's saddles were relaxed in ωB97X-D3(BJ), in def2-TZVP with def2-SVP on C and H. So were that path's intermediates, and the reactants' complex and the deepest one where the potential binds them by over 34 kJ/mol, in one whole spin. That functional also gave the harmonic vibrations (by finite differences), the dipoles, the Mayer bond orders and the Hirshfeld charges, whose free atoms are spherical, spin-restricted Hartree–Fock ones.", "energies": "Single points on those structures in def2-TZVPD, with no counterpoise correction. ωB97M-V is the main method, and each molecule has the spin that is lowest in it. Open shells are unrestricted, and so is a singlet saddle, pair's complex or molecule with a partly filled d shell, where ωB97X-D3(BJ) finds that lower. Those states were tested for stability only in that functional, from which the others start. The d⁰ molecules of Cr, Ru and Os were tested too, unless a doubt says otherwise, but are taken as open shells only where all four functionals prefer that by 8 kJ/mol or more, since exact exchange favours it. Other singlet molecules are restricted and untested. r²SCAN has no exact exchange, and usually puts barriers too low. Spin–orbit coupling is left out, but for the levels of free O, OH and halogen atoms, which are from separate first-order PBE0 runs in our DFT code.", "CCSD(T)": "On restricted Hartree–Fock orbitals with a frozen core, in def2-TZVPP, plus MP2's change on going to def2-QZVPP. It isn't extrapolated to a complete basis. Transition metals' outer s and p shells, and the d shells of Ga to Br and In to I, are correlated in these valence bases with no counterpoise correction, which overbinds their saddles and complexes (by up to 26 kJ/mol, or 39%, in a few tests in MP2).", "thermal_terms": "Ideal gases at 1 bar, of rigid rotors with unscaled harmonic vibrations, each in one conformer. The entropy of modes under about 100 cm⁻¹ is damped by Grimme's formula. All the methods share these terms.", "rates": "Transition-state theory from the free reactants over each saddle, with Eckart's tunnelling. That is in series with their meeting, as hard spheres 5 Å across, and with the products' parting, by detailed balance with such a meeting (or for a single product, with its falling apart at kT/h). They're forward rates, in the limit of high pressure, with any complex in a steady state. An error of 10 kJ/mol changes one eightfold at 300 °C. The shared entropies' error can be tenfold too, and isn't in the spread."}, "known_errors": ["Against measurements on small molecules, ωB97M-V missed three of our five marks. Its reaction enthalpies are off by 7 kJ/mol on average (8%) in 27 cases with no transition metal, which passed, and by 20 (24%) in 14 with one, which missed. Its 16 rates of abstraction are off threefold on average, which passed. Its 12 other rates are off twentyfold, and their changes between like cases by 106%, which missed. The worst are its only two of transition metals: Ti(NMe2)4 with NH3 is ten million times too slow, for no known reason, and Fe(CO)4 with H2, which changes spin, 20,000 times too fast. Its 20 activation energies are off by 7 kJ/mol (42%), which missed. In that order CCSD(T), which lacks that Ti case, is off by 6%, 16%, elevenfold, eightfold and 21%. Four more cases have no calculated rate. Nearly all the rates are of silanes and germanes, and none is of Mo, W, Ru, Rh or Ir, nor of an exchange between centres, a silylation, an addition to an oxo or a transfer of O.", "In 47 random cases with a rate, most of them small, a separate search from other random starts gave one over ten times higher in 1 (2%), by 300,000 times, and over ten times lower in 2.", "DFT refines only the potential's lowest saddle for a stage, unless that fails. "], "molecules": {"RhCl(CO)2": {"spin": "singlet", "charges_e": ["Rh +0.27"], "dipole_D": 3.4, "symmetry_number": 1}, "CH4": {"spin": "singlet", "reacting_bonds": ["C–H 1.10 Å, order 1.00"], "dipole_D": 0.0, "symmetry_number": 12}, "RhH(CH3)Cl(CO)2": {"spin": "singlet", "reacting_bonds": ["Rh–C 2.05 Å, order 0.90", "Rh–H 1.50 Å, order 0.93"], "charges_e": ["Rh +0.35"], "dipole_D": 4.16, "symmetry_number": 1}}, "the_parted_bond_in_the_product": "C–H 2.46 Å, order 0.04", "reaction_enthalpy_at_298_K_kJ_mol": {"ωB97M-V": 47.7, "PW6B95-D3(BJ)": 61.9, "PBE0-D3(BJ)": 53.9, "r²SCAN-D4": 41.3, "CCSD(T)": 44.7, "range": "20.6 kJ/mol, 41% of their mean size", "signs": "agree"}, "of_which_zero_point_kJ_mol": 0.2, "reaction_entropy_at_298_K_J_mol_K": -132.0, "ωB97M-V_reaction_free_energy_at_1_bar_kJ_mol": {"100 °C": 97.2, "200 °C": 110.4, "300 °C": 123.3, "400 °C": 135.9}, "paths": [{"whole_spin": "singlet", "tries": 240, "path": "The lowest found. A lower one may exist.", "stages": [{"saddle_between": "the reactants' complex and the product, by descents in DFT", "imaginary_mode_cm-1": "785i", "enthalpy_over_the_free_reactants_at_298_K_kJ_mol": {"ωB97M-V": 61.3, "PW6B95-D3(BJ)": 72.4, "PBE0-D3(BJ)": 63.6, "r²SCAN-D4": 53.5, "CCSD(T)": 56.4, "range": "18.9 kJ/mol, 31% of their mean size", "signs": "agree"}, "of_which_zero_point_kJ_mol": -2.7, "entropy_at_298_K_J_mol_K": -137.0, "parting": ["C–H 1.77 Å, order 0.22"], "forming": ["Rh–C 2.09 Å, order 0.77", "Rh–H 1.53 Å, order 0.79"], "charge_on_the_first_reactants_atoms_e": 0.04, "structure_Å": "Rh 0.00 0.00 0.00; C -1.05 1.55 0.09; O -1.68 2.50 0.19; C -1.28 -1.08 -1.12; O -1.99 -1.78 -1.65; Cl 1.37 -1.86 -0.08; C 1.41 0.88 1.26; H 1.10 1.73 1.88; H 1.98 0.15 1.85; H 2.06 1.25 0.44; H -0.08 -0.03 1.52"}], "lowest_complexes_found": [{"what": "the reactants' complex", "enthalpy_over_the_free_reactants_at_298_K_kJ_mol": {"ωB97M-V": -41.1, "PW6B95-D3(BJ)": -36.2, "PBE0-D3(BJ)": -39.4, "r²SCAN-D4": -41.3, "range": "5.1 kJ/mol, 13% of their mean size", "signs": "agree"}, "entropy_at_298_K_J_mol_K": -133.8, "parting": ["C–H 1.12 Å, order 0.87"], "forming": ["Rh–C 2.45 Å, order 0.21", "Rh–H 2.09 Å, order 0.13"], "other_bonds_between_the_two": ["Rh–H 2.09 Å, order 0.13"], "charge_on_the_first_reactants_atoms_e": -0.1}]}], "rates": {"°C": [100, 200, 300, 400], "log10_rate_constant_cm3_per_molecule_and_s": {"ωB97M-V": [-22.0, -20.0, -18.7, -17.8], "PW6B95-D3(BJ)": [-23.6, -21.3, -19.7, -18.6], "PBE0-D3(BJ)": [-22.3, -20.3, -18.9, -18.0], "r²SCAN-D4": [-20.9, -19.2, -18.0, -17.2], "CCSD(T)": [-21.3, -19.5, -18.3, -17.4], "range": [2.7, 2.1, 1.7, 1.4]}, "ωB97M-V_log10_chance_per_collision": [-12.7, -10.8, -9.6, -8.6], "ωB97M-V_limited_at_300_°C_by": "a saddle", "ωB97M-V_tunnelling_factor_at_the_highest_saddle": [1.5, 1.3, 1.2, 1.1]}, "doubts": ["A single product has to lose its energy in collisions, so at a reactor's low pressure the rate can be far lower, or the product may fall apart in another way."], "run_times": ["search over shapes, conformers and spins, with the learned potential OrbMol-v2, 3 runs (5 to 11 atoms): 9 to 36 s each on 4 vCPUs (AMD EPYC, Intel Xeon).", "ωB97X-D3(BJ) relaxations and vibrations, and single points in four functionals, in PySCF (6 atoms): 1,873 s on 16 vCPUs (AMD EPYC).", "ωB97X-D3(BJ) relaxations and vibrations, and single points in four functionals, in PySCF (5 atoms): 15 s on 4 vCPUs (AMD EPYC).", "ωB97X-D3(BJ) relaxations and vibrations, and single points in four functionals, in PySCF (11 atoms): 1,382 s on 8 vCPUs (AMD EPYC).", "search for a reaction's path, with the learned potential OrbMol-v2, 2 runs (11 atoms): 360 to 424 s each on 16 vCPUs (AMD EPYC).", "ωB97X-D3(BJ) saddle search and vibrations, and single points in four functionals, in PySCF (11 atoms): 1,060 s on 8 vCPUs (AMD EPYC).", "ωB97X-D3(BJ) relaxation of a complex, its vibrations, and single points in four functionals, in PySCF (11 atoms): 807 s on 8 vCPUs (AMD EPYC).", "CCSD(T) in a triple-zeta basis, and MP2 in that and a quadruple-zeta one, in PySCF, 2 runs (11 atoms): 1,595 to 1,740 s each on 16 vCPUs (AMD EPYC).", "CCSD(T) in a triple-zeta basis, and MP2 in that and a quadruple-zeta one, in PySCF (6 atoms): 564 s on 8 vCPUs (AMD EPYC).", "CCSD(T) in a triple-zeta basis, and MP2 in that and a quadruple-zeta one, in PySCF (5 atoms): 7 s on 4 vCPUs (AMD EPYC)."]}